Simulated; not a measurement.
{"property": "ideal tensile strength", "host": "Ni2Si", "host_structure": "Co2Si-type", "load": "tension along [0 1 0]", "series": ["Ideal strengths of Co2Si-type Ni2Si", "The ideal strength of Co2Si-type crystals in tension along [0 1 0]"], "definition": "The crystal is stretched along [0 1 0], which is z, with its atoms and the other five stresses relaxed. The x axis is along [1 0 0]. The ideal strength is the first peak of the true stress against the engineering strain, along a path that keeps the cell's periodicity and the symmetry that the load leaves. It is an upper bound for a crystal with no defects, and real ones usually fail far below it.", "method": "r²SCAN, PBEsol and RPBE each relaxed the crystal and followed its own path, in VASP 6.6.1 (a patched build), in a cell of 12 atoms with 768 k-points and Methfessel–Paxton smearing of 0.2 eV. All values are from plane waves to 600 eV and the PAW datasets Ni_sv_GW and Si. Stresses were corrected for the basis's Pulay stress. An optimiser of ours relaxed whatever the load's symmetry leaves free, until what was left should change the stress by about 1% or 0.02 GPa, though a point, even the peak, can be some 6% high where the crystal is about to give way. The highest point was then nudged, within that symmetry, and relaxed again more tightly. A fall of under 2% or 0.12 GPa isn't counted as a peak. The peak is the highest calculated point, so its strain can be off by half a step, and its stress can be about 2% low. The runs had no spin, and at the highest stress a start from parallel moments found no lower state. r²SCAN's path was tested near its highest stress, and further back if it was unstable there. The test took the phonons by finite displacements (Phonopy), at the 2 wavevectors of a supercell of 24 atoms with 192 k-points, and long waves in every direction from the elastic constants under that stress. It misses instabilities at other wavevectors, and any that has healed by that strain. Wavevectors are in the conventional cell's reciprocal vectors. There is no spin–orbit coupling, zero-point motion or temperature.", "known_errors": "On the cases calculated so far, the main method missed its check against published measurements, most of them taken from abstracts or at second hand: the limit in tension should be at least the strength of the best whiskers, nanowires and sheets, and was 2.4 times that at the median of 31 axes. But it was over 10% below in 5, mostly fcc metals along [1 1 0], whose measurements are themselves doubtful. Over all, the order was right in 84% of the pairs whose measurements differ by over 30%. In a sample of cases, a finer k-mesh with less smearing moved most peaks by under 1%, but several metals' by up to 7%. Where a curve pauses, the mesh can also decide whether that pause counts as the first peak, and so change the value severalfold. Single points in a second code, our DFT code, on the same structures gave most peak stresses within 2%, and all over 1 GPa within 6%. A metal's first slope is less certain than its peak. ", "peak_stress_GPa": {"r2SCAN": 20.2, "PBEsol": 19.2, "RPBE": 18.0}, "agreement": "The methods span 2.2 GPa, or 11% of their mean size.", "strain_at_the_peak_percent": {"r2SCAN": 9.1, "PBEsol": 8.8, "RPBE": 10.0}, "how_the_path_ends": {"r2SCAN": "The stress falls steeply or the crystal gives way between the peak and a strain of 9.4%.", "PBEsol and RPBE": "The stress passes through a smooth peak."}, "earlier_instability": "In r²SCAN the path becomes unstable at about 8.2% strain and 19.4 GPa, which is 96% of its highest stress, by a long elastic wave that runs along about (1, 0, 0) in x, y and z and moves the atoms along (0, 0, 1). Beyond that the crystal would leave this path. It may fail there, or turn into a less symmetric form that carries more, which wasn't followed.", "peak_stress_over_modulus_under_this_load_r2SCAN": 0.079, "unstrained_crystal": {"space_group": "Pnma (62)", "conventional_cell_to_which_the_indices_refer": {"r2SCAN": {"a_ang": 4.934, "b_ang": 3.696, "c_ang": 7.003}, "PBEsol": {"a_ang": 4.92, "b_ang": 3.702, "c_ang": 7.01}, "RPBE": {"a_ang": 5.073, "b_ang": 3.756, "c_ang": 7.118}}, "modulus_under_this_load_from_the_elastic_constants_r2SCAN_GPa": 257, "the_same_from_a_parabola_through_the_path's_first_three_points_r2SCAN_GPa": 254, "structure_r2SCAN": {"cell_ang": [[4.934, 0.0, 0.0], [0.0, 0.0, 3.696], [0.0, -7.003, 0.0]], "atoms_ang": ["Ni 0.211 -4.939 0.924", "Ni 2.256 -1.438 2.772", "Ni 4.723 -2.064 2.772", "Ni 2.679 -5.566 0.924", "Ni 0.840 -0.419 0.924", "Ni 1.627 -3.920 2.772", "Ni 4.094 -6.585 2.772", "Ni 3.307 -3.083 0.924", "Si 3.504 -0.803 0.924", "Si 3.898 -4.305 2.772", "Si 1.431 -6.200 2.772", "Si 1.037 -2.699 0.924"]}}, "path_r2SCAN": {"columns": ["strain_percent", "stress_GPa", "energy_meV_per_atom", "volume_change_percent", "strain_along_x_percent", "strain_along_y_percent", "the_Ni–Ni_bond_that_stretches_most_ang"], "rows": ["0.0 | -0.03 | 0.0 | 0.0 | 0.0 | 0.0 | 2.634", "1.0 | 2.55 | 0.8 | 0.3 | -0.5 | -0.2 | 2.649", "2.5 | 6.56 | 5.2 | 0.8 | -1.1 | -0.6 | 2.672", "5.0 | 12.7 | 20.9 | 1.8 | -1.7 | -1.4 | 2.714", "6.2 | 15.5 | 32.2 | 2.3 | -2.0 | -1.8 | 2.735", "7.5 | 18.2 | 45.5 | 2.8 | -2.2 | -2.1 | 2.756", "8.8 | 20.2 | 60.8 | 3.3 | -2.1 | -2.9 | 2.821", "9.1 | 20.2 | 64.7 | 3.3 | -2.1 | -3.3 | 2.842", "9.4 | 19.0 | 68.9 | 3.1 | -1.8 | -4.0 | 2.913"]}, "tests_of_stability_r2SCAN": {"columns": ["strain_percent", "lowest_phonon", "stiffness_of_the_softest_long_wave_GPa"], "rows": ["6.2 | 2.01 THz at Γ | 26.2", "7.5 | 1.72 THz at Γ | 16.6", "8.8 | 1.86 THz at Γ | -11.3"]}, "path_PBEsol_strain_percent_and_stress_GPa": "0.0 0.07; 1.0 2.52; 2.5 6.32; 5.0 12.3; 6.2 15.1; 7.5 17.7; 8.8 19.2; 9.4 18.8; 10.0 10.3", "path_RPBE_strain_percent_and_stress_GPa": "0.0 0.02; 1.0 2.07; 2.5 5.18; 5.0 10.3; 7.5 14.8; 8.8 16.7; 9.7 17.7; 10.0 18.0; 10.3 17.6; 10.6 8.86; 11.2 9.77; 12.5 11.7", "at_the_highest_stress_r2SCAN": {"space_group": "Pnma (62)", "stresses_xx_yy_zz_yz_xz_xy_GPa_tension_positive": [-0.03, -0.03, 20.2, 0.0, 0.0, 0.0], "bonds_in_the_cell_with_their_lengths_unstrained_and_here_ang": ["4 Ni–Ni: 2.63 to 2.84", "8 Ni–Si: 2.55 to 2.70", "8 Ni–Si: 2.32 to 2.44", "8 Ni–Ni: 2.54 to 2.65", "8 Ni–Si: 2.29 to 2.37", "4 Ni–Si: 2.30 to 2.31", "8 Ni–Ni: 2.69 to 2.70", "3 more sets", "4 Ni–Ni: 2.61 to 2.52", "4 Ni–Ni: 2.55 to 2.46", "4 Ni–Si: 2.69 to 2.54"], "structure": {"cell_ang": [[4.833, 0.0, 0.0], [0.0, 0.0, 4.031], [0.0, -6.775, 0.0]], "atoms_ang": ["Ni 0.121 -4.844 1.008", "Ni 2.295 -1.457 3.023", "Ni 4.711 -1.931 3.023", "Ni 2.538 -5.318 1.008", "Ni 0.892 -0.455 1.008", "Ni 1.524 -3.843 3.023", "Ni 3.941 -6.320 3.023", "Ni 3.309 -2.933 1.008", "Si 3.425 -0.672 1.008", "Si 3.824 -4.060 3.023", "Si 1.408 -6.103 3.023", "Si 1.009 -2.716 1.008"]}}, "run_times": ["r²SCAN relaxation of the crystal, in VASP (12 atoms): 2,844 s on 32 vCPUs (AMD EPYC).", "r²SCAN relaxations along the path, in VASP, 7 runs (12 atoms): 1,264 to 6,349 s each on 32 vCPUs (AMD EPYC, Intel Xeon).", "r²SCAN single point at the peak, and a trial of moments, in VASP (12 atoms): 1,198 s on 32 vCPUs (AMD EPYC).", "r²SCAN phonons and stiffness of the unstrained crystal, in VASP (24 atoms): 25,681 s on 32 vCPUs (AMD EPYC).", "r²SCAN phonons and stiffness of the strained crystal, in VASP, 3 runs (24 atoms): 14,556 to 20,316 s each on 32 vCPUs (AMD EPYC, Intel Xeon).", "PBEsol relaxation of the crystal, in VASP (12 atoms): 1,533 s on 32 vCPUs (AMD EPYC).", "PBEsol relaxations along the path, in VASP, 3 runs (12 atoms): 1,352 to 2,130 s each on 32 vCPUs (AMD EPYC).", "RPBE relaxation of the crystal, in VASP (12 atoms): 1,267 s on 32 vCPUs (AMD EPYC).", "RPBE relaxations along the path, in VASP, 7 runs (12 atoms): 948 to 2,820 s each on 32 vCPUs (AMD EPYC, Intel Xeon)."]}